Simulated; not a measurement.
{"series": "Covers on the 2.95 nm (001) film of NbAs (TaAs type) whose faces are the two unlike sides of one cut, with the upper ending in Nb", "what_changes": "the element on its upper face, at 8.3 atoms per nm²", "about": "These values are gathered from the members' own records, and the series may have further members that aren't given here. A pair of members is compared in the methods that have both. The methods disagree on it if two put it in opposite orders, each by more than any stated margin, and it's otherwise too close to tell if one is within that margin. Signs are counted likewise. A percentage is null where the mean size is within the margin. Agreement between methods doesn't show that they're right.", "quantities": [{"quantity": "the change in the ballistic conductance along [010], in % of the bare film's", "methods_and_checks": ["Plane-wave DFT in VASP, for perfect, free-standing cuts through the crystal, relaxed in r²SCAN, and scaled to each other method's lattice. The cover has one atom in each repeat of the bare film, or 8.3 per nm². It's perfectly ordered, so it changes the bands but scatters nothing. Its atoms lie 3.5 Å apart, in rows that are 3.5 Å apart and run at 0° to [010] and 90° to [100]. PBEsol+SOC has spin–orbit coupling. Sizes are nominal. The ballistic conductance counts the open channels at 300 K, and isn't a resistivity. It hasn't been checked against measurements."], "members": [{"member": "F", "note": "Of the bare film. It has moments in r²SCAN, unlike the bulk in these runs. r²SCAN tends to overestimate a metal's moments, so they may be too large or spurious.", "r²SCAN": -20.0, "PBEsol": -34.0, "RPBE": -28.0}, {"member": "H", "note": "It has moments in r²SCAN, unlike the bulk in these runs. r²SCAN tends to overestimate a metal's moments, so they may be too large or spurious. The largest moment in r²SCAN was 0.34 μB in the relaxation, and 0.01 μB in a final run from those moments, with a narrower smearing and denser k-points, so the moments are unsure. The methods differ by over half on the largest moment, which is part of their spread. In r²SCAN two starts ended in different states of the spins. ", "r²SCAN": -9.0, "PBEsol": -10.0, "RPBE": -1.0}, {"member": "N", "note": "Of the bare film. It has moments in r²SCAN, unlike the bulk in these runs. r²SCAN tends to overestimate a metal's moments, so they may be too large or spurious.", "r²SCAN": 11.0, "PBEsol": -14.0, "RPBE": -4.0}, {"member": "O", "note": "Of the bare film. It has moments in r²SCAN, unlike the bulk in these runs. r²SCAN tends to overestimate a metal's moments, so they may be too large or spurious.", "r²SCAN": -4.0, "PBEsol": -25.0, "RPBE": -18.0}], "agreement": {"margin": 3.0, "all methods": {"on_each_member's_sign": {"agree": 2, "disagree": 1, "too_close_to_tell": 1}, "on_each_pair's_order": {"agree": 4, "disagree": 2}}, "PBEsol against r²SCAN": {"on_each_member's_sign": {"agree": 3, "disagree": 1}, "on_each_pair's_order": {"agree": 4, "disagree": 2}, "mean_difference": -15.2, "mean_absolute_difference_as_percent_of_the_mean_size": 138.6, "mean_absolute_difference_in_changes_between_members_as_percent_of_their_mean_size": 80.6}, "RPBE against r²SCAN": {"on_each_member's_sign": {"agree": 2, "disagree": 1, "too_close_to_tell": 1}, "on_each_pair's_order": {"agree": 4, "disagree": 1, "too_close_to_tell": 1}, "mean_difference": -7.25, "mean_absolute_difference_as_percent_of_the_mean_size": 102.3, "mean_absolute_difference_in_changes_between_members_as_percent_of_their_mean_size": 76.5}}}, {"quantity": "the change in the ballistic conductance along [100], in % of the bare film's", "methods_and_checks": ["Plane-wave DFT in VASP, for perfect, free-standing cuts through the crystal, relaxed in r²SCAN, and scaled to each other method's lattice. The cover has one atom in each repeat of the bare film, or 8.3 per nm². It's perfectly ordered, so it changes the bands but scatters nothing. Its atoms lie 3.5 Å apart, in rows that are 3.5 Å apart and run at 0° to [010] and 90° to [100]. PBEsol+SOC has spin–orbit coupling. Sizes are nominal. The ballistic conductance counts the open channels at 300 K, and isn't a resistivity. It hasn't been checked against measurements."], "members": [{"member": "F", "note": "Of the bare film. It has moments in r²SCAN, unlike the bulk in these runs. r²SCAN tends to overestimate a metal's moments, so they may be too large or spurious.", "r²SCAN": 38.0, "PBEsol": 3.0, "RPBE": 22.0}, {"member": "H", "note": "It has moments in r²SCAN, unlike the bulk in these runs. r²SCAN tends to overestimate a metal's moments, so they may be too large or spurious. The largest moment in r²SCAN was 0.34 μB in the relaxation, and 0.01 μB in a final run from those moments, with a narrower smearing and denser k-points, so the moments are unsure. The methods differ by over half on the largest moment, which is part of their spread. In r²SCAN two starts ended in different states of the spins. ", "r²SCAN": 11.0, "PBEsol": 6.0, "RPBE": 25.0}, {"member": "N", "note": "Of the bare film. It has moments in r²SCAN, unlike the bulk in these runs. r²SCAN tends to overestimate a metal's moments, so they may be too large or spurious.", "r²SCAN": 30.0, "PBEsol": -2.0, "RPBE": 16.0}, {"member": "O", "note": "Of the bare film. It has moments in r²SCAN, unlike the bulk in these runs. r²SCAN tends to overestimate a metal's moments, so they may be too large or spurious.", "r²SCAN": 0.0, "PBEsol": -23.0, "RPBE": -10.0}], "agreement": {"margin": 3.0, "all methods": {"on_each_member's_sign": {"agree": 1, "disagree": 0, "too_close_to_tell": 3}, "on_each_pair's_order": {"agree": 4, "disagree": 1, "too_close_to_tell": 1}}, "PBEsol against r²SCAN": {"on_each_member's_sign": {"agree": 1, "disagree": 0, "too_close_to_tell": 3}, "on_each_pair's_order": {"agree": 4, "disagree": 1, "too_close_to_tell": 1}, "mean_difference": -23.8, "mean_absolute_difference_as_percent_of_the_mean_size": 120.3, "mean_absolute_difference_in_changes_between_members_as_percent_of_their_mean_size": 74.4}, "RPBE against r²SCAN": {"on_each_member's_sign": {"agree": 3, "disagree": 0, "too_close_to_tell": 1}, "on_each_pair's_order": {"agree": 4, "disagree": 1, "too_close_to_tell": 1}, "mean_difference": -6.5, "mean_absolute_difference_as_percent_of_the_mean_size": 68.4, "mean_absolute_difference_in_changes_between_members_as_percent_of_their_mean_size": 70.7}}}]}